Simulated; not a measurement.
{"formula": "RaPt2O6", "space_group": "P-31m", "property": "magnetic ground state among collinear orders", "method": {"name": "r²SCAN", "program": "dft", "known_error": "On oxides and halides that come out as metals without a U in our tests, it told rightly whether a magnet has a net moment or is an antiferromagnet in 25 of 44, and gave moments to 32 of 38 that have no magnetic order."}, "notes": ["The moments are spins alone, and a site's is that within a sphere whose radius is about 0.4 of its atom's shortest bond.", "The values with spin–orbit coupling rest on a further run, with no atom moved and the spins started along c. All the others leave it out.", "Nearly all the compounds of Ra from which the hull is built are copies of like elements' compounds, so a missing competing phase is likelier than usual.", "Without a U, r²SCAN can turn an insulating oxide or halide with moments into a metal.", "The magnetic orders were compared without spin–orbit coupling, which is strong on Pt, and can change which is lowest.", "r²SCAN can give a metal moments that are too large, or that the real one lacks, and can choose the wrong order."], "caution": "Some of these results are doubtful; see the notes after them.", "structure": {"cell": {"a": 5.286, "c": 5.905}, "sites": [["Ra", "1a", 0, 0, 0], ["Pt", "2d", "1/3", "2/3", 0.5], ["O", "6k", 0.3798, 0, 0.3158]], "relaxed_in": "r²SCAN", "starting_structure": "a guess, made by putting other elements into another crystal's structure, with its cell estimated from like compounds, by learned potentials and a fit to DFT's volumes"}, "values": {"magnetic_order": "antiferromagnetic", "kind_of_order_is_decided_in_this_method": true, "net_moment_μB_per_formula_unit": 0.0, "site_moments_μB": {"Pt": [0.31, -0.31], "O": [0.17, -0.17]}, "with_spin_orbit": {"sizes_of_spin_moments_μB": {"Pt": 0.28, "O": 0.15}}, "without_it_on_the_same_k_points": {"sizes_of_spin_moments_μB": {"Pt": 0.31, "O": 0.17}}, "list_of_orders": [{"order": "the ground state's order (spins opposed in none of the Pt–Pt pairs at 3.05 Å and all at 5.90 Å)", "energy_meV_per_magnetic_atom": -9.6}, {"order": "parallel spins", "energy_meV_per_magnetic_atom": 0}, {"order": "spins opposed in 1/3 of the Pt–Pt pairs at 3.05 Å and none at 5.90 Å", "energy_meV_per_magnetic_atom": 26}, {"order": "spins opposed in 1/3 of the Pt–Pt pairs at 3.05 Å and all at 5.90 Å", "energy_meV_per_magnetic_atom": 29}]}, "ground_state": {"method": "r²SCAN", "program": "dft", "energy_above_hull_meV_per_atom": 18}, "notes_on_the_results": {"notes": ["By their coarse meshes of k-points, the list's energies can be several meV off.", "Spins are parallel out to 5.29 Å, and opposed in all of the Pt–Pt pairs at 5.90 Å and in none at 6.10 Å. The spins form alternating (001) layers, 5.9 Å apart.", "This is the lowest state found from nine collinear starts. The list's distances and energies, per Pt, are from rougher runs with fewer k-points, on the structure relaxed from parallel spins. With the full k-points, and relaxed only where that promised a gain, this state lies 9.0 meV per Pt below parallel spins. Relaxing this order promised next to no gain, so its structure is the one to which the parallel start relaxed. The list leaves out the state without moments, which lies at +45.", "Spin–orbit coupling takes the ground state's density of states at the Fermi level from 0.09 to 0.41 per eV per atom."]}}